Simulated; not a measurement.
{"formula": "TlP3O9", "space_group": "Cc", "property": "effective masses", "method": {"name": "r²SCAN without spin–orbit coupling or phonons, as the bare bands' conductivity masses, averaged over each edge's carriers at 300 K", "program": "The DFT code and BoltzTraP2 26.3.1", "known_error": "We have no test on bands as narrow as its holes', whose masses depend strongly on the functional, and whose real carriers often hop as small polarons, while in our tests the electrons' masses of 12 semiconductors were 8% off HSE06's."}, "notes": ["A carrier's mass is the harmonic mean over directions.", "The distance to the next band is the least at one k-point, among the states within 0.1 eV of the edge.", "The remaining notes are on the crystal's structure and ground state.", "The gap in r²SCAN is typically 20 to 30% too narrow, by our tests."], "values": {"electron_mass_mₑ": 1.1, "electron_masses_by_direction_mₑ": {"at 19° from a": 0.86, "at 19° from the normal to the ab plane": 1.1, "along b": 1.3}, "electron_density_of_states_mass_mₑ": 1.0, "effective_density_of_conduction_states_at_300_K_per_cm3": 2.5e+19, "conduction_bottom_at": "Γ", "distance_to_the_next_conduction_band_eV": 0.53, "hole_mass_mₑ": 5.5, "hole_masses_by_direction_mₑ": {"at 12° from a": 2.5, "at 12° from the normal to the ab plane": 10, "along b": 17}, "hole_density_of_states_mass_mₑ": 8.0, "effective_density_of_valence_states_at_300_K_per_cm3": 5.7e+20, "valence_top_at": "Γ", "distance_to_the_next_valence_band_eV": 0.0}, "structure": {"cell": {"a": 13.794, "b": 6.709, "c": 9.791, "beta": 128.6}, "sites": [["Tl", "4a", 0, 0.233, 0], ["P", "4a", 0.1452, 0.4171, 0.8264], ["P", "4a", 0.2529, 0.0808, 0.7701], ["P", "4a", 0.351, 0.3949, 0.6677], ["O", "4a", 0.0479, 0.3385, 0.8343], ["O", "4a", 0.1012, 0.4982, 0.155], ["O", "4a", 0.1266, 0.0325, 0.605], ["O", "4a", 0.2268, 0.4183, 0.4721], ["O", "4a", 0.2445, 0.2479, 0.8797], ["O", "4a", 0.3304, 0.184, 0.7189], ["O", "4a", 0.3299, 0.0817, 0.3954], ["O", "4a", 0.3529, 0.4462, 0.2764], ["O", "4a", 0.4622, 0.3803, 0.6757]], "relaxed_in": "r²SCAN", "starting_structure": "a guess, made by putting other elements into another crystal's structure, and relaxing or resizing it with learned potentials"}, "ground_state": {"method": "r²SCAN", "program": "dft", "energy_above_hull_meV_per_atom": 0, "magnetic_order": "none"}, "run_times": {"this_property": ["r²SCAN single point with band energies, 6 runs (26 atoms, 36 k-points): from 25 s (bands at 46 k-points) to 1.8 min (bands at 320 k-points) on 16 vCPUs (Intel Xeon), summing to 5.7 min.", "BoltzTraP2, band interpolation and Boltzmann transport (26 atoms, 8 bands, 632 irreducible k-points): 22 s on 4 vCPUs (AMD EPYC).", "Together these used 93 vCPU-minutes."]}}